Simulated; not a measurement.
{"series": "Core-level shifts of the host's atoms around a guest on a site of Ge next to a vacancy of O in quartz-type GeO₂", "what_changes": "the guest and the charge, and with them at times the shape or the kind of site", "about": "These values are gathered from the members' own records, and the series may have further members that aren't given here. A pair of members is compared in the methods that have both. The methods disagree on it if two put it in opposite orders, each by more than any stated margin, and it's otherwise too close to tell if one is within that margin. Signs are counted likewise. A percentage is null where the mean size is within the margin. Agreement between methods doesn't show that they're right.", "quantities": [{"quantity": "the O 1s shift of any O that is bonded to H, or else of the defect's own O, or else of the one whose bonds it changes most, or if our count of bonds finds none, of the one within 5.5 Å that has the largest initial-state shift, against its own site in the perfect crystal (or, if it's on none, the mean of the sites), in eV", "methods_and_checks": ["Each is a ΔSCF shift in VASP, with a whole core hole, on r²SCAN's structure in a cell of 126 sites, and is positive for a higher binding energy. A small v is a vacancy. This method missed its lab check: r²SCAN's shifts of hosts' atoms were a mean 56% off those measured for the same bonds at surfaces, at interfaces and in films, mostly too large at charged defects and too small at neutral ones, and its shifts of guests were 89% off. That of Si–H in silicon had the wrong sign, and no metal's line was checked."], "members": [{"member": "Al_Ge–v_O(+1)", "note": "The O is on or near a site of its own, 1.7 Å from the nearest part of the defect, and has 1 Al at 1.70 Å and 1 Ge at 1.71 Å. Another O shifts the other way, by +1.65 eV in r²SCAN.", "r²SCAN": -0.4, "HSE06": -0.45, "PBEsol": -0.39}, {"member": "Hf_Ge–v_O(+2)", "note": "The O is on or near a site of its own, 1.9 Å from the nearest part of the defect, and has 1 Ge at 1.74 Å and 1 Hf at 1.97 Å.", "r²SCAN": 0.24, "HSE06": 0.23, "PBEsol": 0.29}, {"member": "P_Ge–v_O(-1)", "note": "The O is part of the defect itself, on no site of O's own or sharing one, and has 1 P at 1.48 Å.", "r²SCAN": -1.38, "HSE06": -1.41, "PBEsol": -1.33}, {"member": "Y_Ge–v_O(+1)", "note": "The O is on or near a site of its own, 2.1 Å from the nearest part of the defect, and has 1 Ge at 1.71 Å and 1 Y at 2.07 Å. Another O shifts the other way, by +2.33 eV in r²SCAN.", "r²SCAN": -1.09, "HSE06": -1.15, "PBEsol": -1.0}], "agreement": {"margin": 0.1, "all methods": {"on_each_member's_sign": {"agree": 4, "disagree": 0}, "on_each_pair's_order": {"agree": 6, "disagree": 0}}, "HSE06 against r²SCAN": {"on_each_member's_sign": {"agree": 4, "disagree": 0}, "on_each_pair's_order": {"agree": 6, "disagree": 0}, "mean_difference": -0.0375, "mean_absolute_difference_as_percent_of_the_mean_size": 4.8, "mean_absolute_difference_in_changes_between_members_as_percent_of_their_mean_size": 3.1}, "PBEsol against r²SCAN": {"on_each_member's_sign": {"agree": 4, "disagree": 0}, "on_each_pair's_order": {"agree": 6, "disagree": 0}, "mean_difference": 0.05, "mean_absolute_difference_as_percent_of_the_mean_size": 6.4, "mean_absolute_difference_in_changes_between_members_as_percent_of_their_mean_size": 4.3}}}]}